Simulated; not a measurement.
{"series": "Adsorption of single atoms on hydroxylated bixbyite Y₂O₃(111), with 3.1 bridging OH per nm²", "what_changes": "the element", "about": "These values are gathered from the members' own records, and the series may have further members that aren't given here. A pair of members is compared in the methods that have both. The methods disagree on it if two put it in opposite orders, each by more than any stated margin, and it's otherwise too close to tell if one is within that margin. Signs are counted likewise. A percentage is null where the mean size is within the margin. Agreement between methods doesn't show that they're right.", "quantities": [{"quantity": "adsorption energy, in eV", "methods_and_checks": ["Plane-wave PAW DFT, with one adsorbate in a periodic slab's cell. A learned potential proposed the poses, r²SCAN+rVV10 relaxed the best, and the other functionals took its lowest structure, which they relaxed again on metals and left as it was elsewhere, so another form may be lower in them. Each value is for the lowest structure found in which the adsorbate stays whole, counted from the clean slab and the free adsorbate, and is negative for binding. A member that reacted in every start, or in effect in its lowest structure, is missing. Reactions weren't searched for and no barrier was calculated, so a member with no remark on a lower product may be only metastable too. Members can also differ in their cell, as each one's coverage shows, and unlike surfaces in their slab's thickness and in how fully they're ended."], "members": [{"member": "H", "note": "0.5 per nm²; H bonded to the surface's O at 0.96 Å; its class is unchecked against measurements", "r²SCAN+rVV10": -1.52, "rev-vdW-DF2": -1.58, "RPBE-D3": -1.36, "HSE06-D3": -1.48}, {"member": "N", "note": "0.5 per nm²; N bonded to the surface's Y at 2.35 Å, with 1 Y–O bond of the slab opened, reaching below the outermost atoms; its class is unchecked against measurements", "r²SCAN+rVV10": -1.97, "rev-vdW-DF2": -2.24, "RPBE-D3": -1.95, "HSE06-D3": -2.06, "ωB97M-V": -1.85}, {"member": "O", "note": "0.5 per nm²; O bonded to the surface's Y at 2.29 Å, with 1 Y–O bond of the slab opened, reaching below the outermost atoms; its class is unchecked against measurements", "r²SCAN+rVV10": -3.02, "rev-vdW-DF2": -3.28, "RPBE-D3": -2.81, "HSE06-D3": -2.84, "ωB97M-V": -2.89}, {"member": "Cl", "note": "0.5 per nm²; Cl bonded to the surface's Y at 2.98 Å; its class is unchecked against measurements; its own record has a doubt", "r²SCAN+rVV10": -2.43, "rev-vdW-DF2": -2.36, "RPBE-D3": -2.17, "HSE06-D3": -2.13}], "agreement": {"margin": 0.05, "all methods": {"on_each_member's_sign": {"agree": 4, "disagree": 0}, "on_each_pair's_order": {"agree": 6, "disagree": 0}}, "rev-vdW-DF2 against r²SCAN+rVV10": {"on_each_member's_sign": {"agree": 4, "disagree": 0}, "on_each_pair's_order": {"agree": 6, "disagree": 0}, "mean_difference": -0.13, "mean_absolute_difference_as_percent_of_the_mean_size": 7.4, "mean_absolute_difference_in_changes_between_members_as_percent_of_their_mean_size": 24.6}, "RPBE-D3 against r²SCAN+rVV10": {"on_each_member's_sign": {"agree": 4, "disagree": 0}, "on_each_pair's_order": {"agree": 6, "disagree": 0}, "mean_difference": 0.163, "mean_absolute_difference_as_percent_of_the_mean_size": 7.3, "mean_absolute_difference_in_changes_between_members_as_percent_of_their_mean_size": 15.5}, "HSE06-D3 against r²SCAN+rVV10": {"on_each_member's_sign": {"agree": 4, "disagree": 0}, "on_each_pair's_order": {"agree": 6, "disagree": 0}, "mean_difference": 0.108, "mean_absolute_difference_as_percent_of_the_mean_size": 6.8, "mean_absolute_difference_in_changes_between_members_as_percent_of_their_mean_size": 26.4}, "ωB97M-V against r²SCAN+rVV10": {"on_each_member's_sign": {"agree": 2, "disagree": 0}, "on_each_pair's_order": {"agree": 1, "disagree": 0}, "mean_difference": 0.125, "mean_absolute_difference_as_percent_of_the_mean_size": 5.0, "mean_absolute_difference_in_changes_between_members_as_percent_of_their_mean_size": 1.0}}}]}